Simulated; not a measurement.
{"title": "Ordered monolayers of R–SH (R = phenyl) on bare α-Al₂O₃(1-102)", "method": "Plane-wave PAW DFT in VASP 6.6.1, at 0 K with no vibrations. rev-vdW-DF2 relaxed the structures, and r²SCAN+rVV10, optB88-vdW and BEEF-vdW are single points on those. The three vdW-DFs use VASP's recommended PAW datasets at 500 eV, and r²SCAN+rVV10 harder ones at 600 eV. The single points have real-space projectors, a dipole correction and on a metal a finer mesh of k-points than the relaxations. Smearing is Gaussian, of 0.15 eV on a metal and otherwise 0.03, and energies are extrapolated to none. At each density, rigid molecules with extended chains were packed from random starts, the learned potential PET-MAD-S with D3 relaxed and varied the best of those, and DFT relaxed the lowest few. The free molecule is the lowest of up to four conformers, with its chain extended. A second search on the potential began from the lowest arrangements of the heads and their protons that it had found with ethyl tails.", "known_errors": "This kind of calculation missed our marks against measured monolayers, each of which was compared at its measured density, or else at the one with the lowest energy per molecule. For 33 layers the change of work function was off by 0.5 to 0.6 eV (69 to 87%, by the functional), mostly too negative, which is about as poor as guessing one value. Only 8 of those were measured from a clean face, and there rev-vdW-DF2 was off by 0.4 eV (56%). The tilts of 22 were off by 23° (109%), mostly too large. The thicknesses of 13 were off by 18%, and the densities of 18 by 19%, both mostly too small. The energies are unchecked. A second, harder search of 55 random layers found a packing over 0.1 eV lower for 3 of them, by up to 0.3 eV (16%). It moved their changes of work function, which depend strongly on the packing, by about 0.14 eV (12%) on average, and by up to 1.6 eV. Finer k-points moved 16 layers' energies by at most 0.02 eV (0.3% on average). The layer is a perfect crystal with at most three molecules in its cell, on a flat face. So small a cell can space the heads unevenly, which overstates a layer's crowding. A real layer has disordered chains, domains and pinholes, and may rebuild the face, as thiolates do on Cu, Ag and Au by binding adatoms. The search started from the stated form of the head, with acidic protons free to move, so another form may be lower. No barrier to forming the layer, or to its falling apart, was calculated. The energies leave out the entropy that a gas loses on binding, and any solvent, so they don't by themselves say which density forms. ", "face": {"name": "bare α-Al₂O₃(1-102)", "made": "The slab was cut from the bulk crystal, with 3 layers of five planes, of which the lowest is held. Its back is bare and relaxed. It keeps the lattice constants of r²SCAN+rVV10, and was relaxed again in each layer's own cell."}, "molecule": {"formula": "C₆H₆S", "smiles": "Sc1ccccc1", "R": "phenyl"}, "equation": "R–SH → RS* + H*", "notation": "* marks what is on the face, and a negative energy is downhill from the clean face and the gas. The H* is on one of the face's anions. A tilt is from the face's normal, and the thickness runs from the clean face's highest atom to each molecule's highest, both other than H, and is averaged over the cell's molecules. The change of work function is that of the vacuum level over the face, against that under the slab. It leaves out band bending.", "layers": [{"molecules_per_nm²": 4.11, "area_per_molecule_Å²": 24.3, "molecules_in_the_cell": 2, "k_points": "2×3", "energy_of_the_equation_per_molecule_eV": {"rev-vdW-DF2": -1.58, "r²SCAN+rVV10": -1.71, "optB88-vdW": -1.75, "BEEF-vdW": -1.18}, "energy_per_area_in_rev-vdW-DF2_eV_per_nm²": -6.5, "change_of_work_function_eV": {"rev-vdW-DF2": 0.31, "r²SCAN+rVV10": 0.37, "optB88-vdW": 0.33, "BEEF-vdW": 0.43}, "tilt_of_each_tail_degrees": [41, 41], "thickness_Å": 5.6, "each_molecule's_bonds_to_the_face_Å": ["S–Al 2.33", "S–Al 2.33"], "packings_relaxed_with_the_potential": 336, "DFT's_other_packings_above_it_eV_per_molecule": [0.01, 0.02, 0.03]}, {"molecules_per_nm²": 2.74, "area_per_molecule_Å²": 36.5, "molecules_in_the_cell": 2, "k_points": "2×3", "energy_of_the_equation_per_molecule_eV": {"rev-vdW-DF2": -1.84, "r²SCAN+rVV10": -2.0, "optB88-vdW": -2.02, "BEEF-vdW": -1.33}, "energy_per_area_in_rev-vdW-DF2_eV_per_nm²": -5.0, "change_of_work_function_eV": {"rev-vdW-DF2": 0.0, "r²SCAN+rVV10": 0.06, "optB88-vdW": 0.01, "BEEF-vdW": 0.08}, "tilt_of_each_tail_degrees": [67, 78], "thickness_Å": 3.8, "each_molecule's_bonds_to_the_face_Å": ["S–Al 2.36", "S–Al 2.35"], "packings_relaxed_with_the_potential": 346, "DFT's_other_packings_above_it_eV_per_molecule": [0.04, 0.19]}], "between_the_densities": {"molecules_per_nm²_with_the_lowest_energy_per_molecule": {"rev-vdW-DF2": 2.74, "r²SCAN+rVV10": 2.74, "optB88-vdW": 2.74, "BEEF-vdW": 2.74}, "one_density_is_within_0.05_eV_of_the_lowest_in_every_method": true, "energy_of_each_added_molecule_eV": {"from 2.74 to 4.11 per nm²": {"rev-vdW-DF2": -1.1, "r²SCAN+rVV10": -1.1, "optB88-vdW": -1.2, "BEEF-vdW": -0.9}}, "note": "An added molecule's energy is a small difference between two layers, which magnifies their errors several times."}, "structure_of_one_layer": {"molecules_per_nm²": 4.11, "cell_Å": [[8.369, -4.509, 0.0], [2.429, 4.509, 0.0], [0.0, 0.0, 36.0]], "atoms_Å": ["O 1.94 0.21 1.00 held", "O 2.41 2.87 1.00 held", "Al 1.07 1.70 1.41 held", "Al 4.14 2.96 1.41 held", "O 4.37 1.15 1.92 held", "O 7.80 -3.60 1.92 held", "Al 2.88 0.31 2.69 held", "Al 10.35 -0.80 2.69 held", "O 1.77 1.75 3.13 held", "O 3.79 3.58 3.13 held", "O 5.49 1.72 4.43", "O 7.66 -2.36 4.43", "Al 4.41 3.18 4.82", "Al 1.10 2.05 4.82", "O 1.23 0.34 5.53", "O 2.91 2.35 5.54", "Al 2.17 4.02 6.26", "Al 3.04 0.64 6.24", "O 7.02 -3.54 6.61", "O 4.85 0.54 6.63", "O 2.33 0.90 7.95", "O 2.76 3.63 7.95", "Al 9.65 -2.11 8.38", "Al 6.31 -3.28 8.31", "O 4.70 1.81 9.11", "O 8.12 -2.94 9.16", "Al 3.14 1.00 9.65", "Al 2.26 4.29 9.97", "O 2.20 2.44 10.06", "O 5.88 -2.42 10.18", "O 6.13 -2.04 1.00 held", "O 6.60 0.61 1.00 held", "Al 5.25 -0.55 1.41 held", "Al 8.32 0.70 1.41 held", "O 8.56 -1.10 1.92 held", "O 3.61 -1.35 1.92 held", "Al 7.07 -1.94 2.69 held", "Al 6.16 1.46 2.69 held", "O 5.96 -0.50 3.13 held", "O 7.98 1.32 3.13 held", "O 9.67 -0.54 4.43", "O 3.48 -0.10 4.43", "Al 8.59 0.92 4.82", "Al 5.29 -0.20 4.82", "O 5.42 -1.91 5.53", "O 7.10 0.09 5.54", "Al 6.36 1.76 6.26", "Al 7.22 -1.62 6.24", "O 2.84 -1.28 6.61", "O 9.03 -1.71 6.63", "O 6.52 -1.36 7.95", "O 6.95 1.37 7.95", "Al 5.47 0.14 8.38", "Al 2.13 -1.02 8.31", "O 8.88 -0.44 9.11", "O 3.93 -0.68 9.16", "Al 7.32 -1.25 9.65", "Al 6.45 2.03 9.97", "O 6.39 0.18 10.06", "O 1.70 -0.17 10.18", "S 5.38 2.43 12.01", "C 6.52 2.84 13.32", "C 7.74 3.48 13.07", "C 8.63 3.71 14.13", "C 8.29 3.34 15.43", "C 7.05 2.74 15.68", "C 6.17 2.48 14.63", "H 8.00 3.82 12.07", "H 9.58 4.20 13.92", "H 8.99 3.52 16.25", "H 6.77 2.45 16.69", "H 5.22 1.99 14.82", "S 9.57 0.17 12.00", "C 10.70 0.58 13.31", "C 10.35 0.21 14.62", "C 11.24 0.46 15.67", "C 12.47 1.07 15.43", "C 12.81 1.45 14.13", "C 11.92 1.22 13.08", "H 9.40 -0.29 14.81", "H 10.96 0.16 16.69", "H 13.17 1.24 16.25", "H 13.76 1.94 13.93", "H 12.18 1.57 12.08", "H 6.21 -3.00 10.98", "H 2.02 -0.74 10.98"]}, "run_times": ["rev-vdW-DF2 relaxation of a molecule in VASP, with the learned potential PET-MAD-S choosing the steps (13 atoms): 258 s on 32 vCPUs (AMD EPYC).", "single points of a molecule in VASP, in rev-vdW-DF2, optB88-vdW, BEEF-vdW (13 atoms): 193 s on 32 vCPUs (AMD EPYC).", "single points of a molecule in VASP, in r²SCAN+rVV10 (13 atoms): 223 s on 32 vCPUs (AMD EPYC).", "search over packings with the learned potential PET-MAD-S and D3, 12 runs (78 to 116 atoms): 353 to 951 s each on 32 vCPUs (AMD EPYC, Intel Xeon).", "rev-vdW-DF2 relaxation in VASP, with the learned potential PET-MAD-S choosing the steps, 12 runs (60 to 116 atoms): 182 to 1,255 s each on 32 vCPUs (AMD EPYC, Intel Xeon).", "single points in VASP, in rev-vdW-DF2, optB88-vdW, BEEF-vdW, 4 runs (60 to 116 atoms): 183 to 579 s each on 32 vCPUs (AMD EPYC).", "single points in VASP, in r²SCAN+rVV10, 4 runs (60 to 116 atoms): 384 to 1,073 s each on 32 vCPUs (AMD EPYC, Intel Xeon).", "single points in VASP, in rev-vdW-DF2, with spin, 2 runs (86 to 116 atoms): 276 to 761 s each on 32 vCPUs (AMD EPYC)."]}